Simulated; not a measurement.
{"material": "amorphous Ga₉Si₆Te₅₇.₈Se₂₇.₂", "family": "chalcogenide glasses", "design": {"Ge": 0, "As": 0, "Sb": 0, "Si": 6, "Ga": 9, "chalcogens": {"Te": 68, "Se": 32}}, "nominal_atomic_percent": {"Ga": 9, "Si": 6, "Te": 57.8, "Se": 27.2}, "method": "One small cell of this glass, which a learned potential quenched from the melt. r²SCAN-D3 in the DFT code relaxed the atoms without spin, in a cell whose volume the potential had set, and HSE06 was run on the result. A gap lies between a cell's highest filled and lowest empty levels at Γ. The gap without tail states leaves about four orbitals per hundred atoms out of each band. The formation energy is from the elements' crystals, with no correction. The quench is many orders of magnitude faster than any real melt's, and the glass has no hydrogen or pores, so a deposited film may be denser or lighter. This composition may crystallise or unmix when it is really melted. In tests r²SCAN-D3 lowered the potential's resting cells by 20 to 75 meV/atom, so the potential's structures are approximate.", "check_against_measurements": "None of these values has been checked against measurements.", "atoms_in_the_cell": {"Ga": 8, "Se": 22, "Si": 5, "Te": 47}, "shows_crystalline_order": false, "formation_energy_ev_per_atom": -0.124, "r2scan_gap_ev": 0.345, "r2scan_gap_without_tail_states_ev": 1.067, "hse06_gap_ev": 0.525, "hse06_gap_without_tail_states_ev": 1.425, "relaxation": {"converged": true, "steps": 31, "energy_change_ev": -3.733, "largest_force_left_ev_per_angstrom": 0.046}, "structure_from_the_learned_potential": {"cubic_cell_side_angstrom": 14.034, "positions_angstrom": {"Ga": [[11.932, 13.661, 10.189], [3.126, 5.1, 8.141], [5.638, 4.637, 13.84], [2.859, 5.97, 4.647], [11.86, 8.359, 7.681], [10.302, 2.754, 10.975], [0.199, 6.732, 6.618], [13.938, 2.845, 10.663]], "Se": [[0.026, 13.3, 9.152], [2.03, 3.836, 3.858], [4.431, 3.06, 1.111], [12.216, 1.467, 11.843], [5.952, 4.258, 11.468], [6.375, 9.275, 1.383], [11.628, 2.846, 1.34], [11.878, 6.457, 6.214], [4.454, 6.085, 6.419], [2.866, 6.318, 10.2], [7.491, 5.648, 0.899], [10.217, 4.791, 12.268], [4.431, 6.922, 13.351], [13.576, 5.264, 10.752], [8.315, 1.5, 11.346], [0.982, 4.564, 7.252], [10.724, 3.835, 8.868], [1.23, 7.674, 4.72], [4.017, 6.484, 2.585], [10.272, 0.085, 8.491], [7.924, 8.091, 12.212], [11.081, 10.366, 6.548]], "Si": [[6.623, 7.496, 14.002], [11.341, 5.412, 10.393], [2.967, 4.581, 1.952], [4.889, 6.237, 11.169], [8.548, 13.806, 9.901]], "Te": [[3.743, 1.705, 6.283], [10.49, 0.581, 0.75], [10.204, 11.077, 0.866], [11.995, 2.953, 5.259], [12.031, 0.219, 4.863], [8.107, 7.331, 6.669], [13.503, 12.887, 0.983], [7.165, 3.772, 8.368], [7.403, 12.193, 6.341], [3.11, 0.022, 1.965], [0.905, 11.199, 5.472], [7.5, 3.925, 5.652], [4.636, 9.618, 4.579], [13.277, 6.102, 1.826], [12.518, 10.295, 4.404], [6.124, 1.602, 4.888], [0.733, 13.924, 5.155], [1.166, 4.91, 0.163], [11.384, 11.38, 11.357], [2.606, 13.943, 11.723], [8.881, 11.637, 3.266], [5.02, 10.656, 13.661], [5.35, 0.335, 11.905], [4.476, 2.804, 8.747], [5.119, 12.342, 4.501], [10.586, 7.767, 9.896], [4.227, 9.165, 7.276], [6.167, 13.097, 0.189], [0.262, 1.694, 8.329], [2.141, 2.621, 12.042], [8.329, 9.798, 7.967], [7.866, 8.233, 4.08], [6.365, 13.427, 8.659], [1.899, 11.569, 1.439], [10.482, 7.514, 3.24], [0.655, 1.309, 1.526], [6.324, 8.048, 10.154], [0.298, 8.564, 8.471], [0.16, 8.718, 1.32], [8.62, 11.662, 11.265], [10.069, 8.327, 0.607], [8.8, 0.372, 2.959], [0.279, 8.383, 12.614], [3.339, 10.696, 10.713], [10.201, 3.715, 3.303], [0.613, 10.852, 11.471], [3.08, 11.575, 8.067]]}}, "structure_relaxed_by_dft": {"cubic_cell_side_angstrom": 14.034, "positions_angstrom": {"Ga": [[11.834, 14.006, 10.21], [3.175, 4.985, 7.745], [5.636, 4.464, 13.739], [2.713, 5.943, 4.374], [11.673, 8.604, 7.736], [10.234, 3.073, 11.412], [0.049, 6.931, 6.356], [13.774, 3.298, 10.217]], "Se": [[13.874, 13.81, 8.869], [2.039, 3.64, 3.825], [4.514, 2.795, 0.983], [12.381, 1.889, 11.683], [5.947, 4.083, 11.365], [6.232, 9.046, 1.365], [11.465, 2.513, 0.807], [11.67, 6.711, 6.192], [4.442, 6.18, 6.083], [2.852, 5.972, 9.946], [7.398, 5.548, 0.897], [10.31, 5.178, 12.527], [4.352, 6.678, 13.184], [13.327, 5.652, 10.268], [8.515, 1.629, 12.184], [0.935, 4.764, 6.908], [10.226, 4.013, 9.129], [1.159, 7.724, 4.426], [3.913, 6.286, 2.323], [9.904, 0.462, 8.818], [7.771, 7.892, 12.043], [10.898, 10.61, 6.684]], "Si": [[6.548, 7.364, 13.889], [11.055, 5.74, 10.469], [3.0, 4.285, 1.867], [4.876, 6.048, 10.986], [8.463, 0.082, 10.53]], "Te": [[4.808, 2.367, 5.018], [10.854, 13.797, 0.595], [9.261, 11.056, 0.834], [11.982, 2.714, 5.219], [12.654, 0.05, 4.655], [7.883, 7.839, 6.616], [13.311, 12.153, 1.307], [7.381, 3.918, 8.462], [7.608, 12.422, 6.729], [2.604, 13.705, 2.558], [0.893, 10.961, 6.525], [8.089, 4.316, 5.898], [4.667, 9.62, 4.939], [13.348, 5.704, 1.362], [12.658, 10.626, 4.827], [7.514, 1.654, 5.292], [1.267, 14.021, 5.228], [1.227, 4.239, 0.029], [11.575, 11.696, 11.37], [1.807, 0.0, 10.693], [8.87, 11.493, 3.589], [4.97, 10.363, 13.476], [4.825, 0.406, 12.308], [4.381, 2.637, 7.792], [5.041, 12.22, 5.526], [10.467, 8.135, 9.982], [3.913, 8.692, 7.483], [5.934, 12.864, 0.238], [14.003, 2.252, 7.818], [2.29, 2.729, 10.789], [8.153, 10.194, 8.307], [8.535, 8.264, 4.0], [6.025, 13.674, 9.9], [1.973, 11.089, 2.215], [11.304, 7.844, 3.512], [0.472, 0.654, 1.065], [6.098, 8.025, 10.005], [0.251, 8.782, 8.273], [0.497, 8.184, 1.262], [8.772, 11.731, 11.32], [10.548, 8.634, 0.818], [9.05, 0.279, 2.778], [13.977, 8.481, 12.542], [3.133, 10.174, 10.917], [10.369, 3.204, 2.943], [0.782, 11.059, 12.195], [3.47, 11.415, 8.438]]}}, "run_times": ["a learned potential's quench at 0.5 K/ps in LAMMPS, 4 melts to a run, 4 runs (400 to 401 atoms): 4,727 to 5,988 s each on 4 vCPUs (AMD EPYC, Intel Xeon).", "a learned potential's quench of 6 small cells in LAMMPS (82 atoms): 277 s on 4 vCPUs (AMD EPYC).", "r²SCAN-D3 relaxation, 6 runs (79 to 82 atoms): 312 to 990 s each on 16 vCPUs (AMD EPYC, Intel Xeon).", "r²SCAN-D3 single point, 6 runs (79 to 82 atoms): 10 to 57 s each on 16 vCPUs (AMD EPYC, Intel Xeon).", "HSE06 single point, 6 runs (79 to 82 atoms): 27 to 80 s each on 16 vCPUs (AMD EPYC, Intel Xeon)."]}